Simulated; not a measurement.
{"property": "nucleation of a metal on a surface: a small cluster, flat against heaped", "metal": "Mo", "atoms": 4, "substrate": "monolayer h-BN", "series": ["Mo clusters on monolayer h-BN, by the number of atoms", "Clusters of 4 atoms on monolayer h-BN, by the metal", "Clusters of 4 Mo atoms, by the substrate"], "slab": "It's one free-standing layer. Its cell has 50 atoms.", "method": "Plane-wave PAW DFT, with a dipole correction, a 2×2 k-mesh and 0.03 eV of Gaussian smearing, from which the energies are extrapolated to none. r²SCAN+rVV10 (cutoff 510 eV) chose the structures. PBEsol (510 eV) and rev-vdW-DF2 (510 eV) relaxed those again wherever they give a value, with no wider search. Each of these has its own lattice constant. HSE06+D3(BJ) (510 eV) gives single points on r²SCAN+rVV10's structures. In the DFT code each final energy had a search for lower electronic states with collinear spins, which doesn't try every magnetic order. There is no spin–orbit, zero-point or thermal term, and no vibrations were calculated. The free atom is in each method's lowest state, which needn't be the real atom's.", "search": "The learned potentials PET-MAD-S v1.6.0 and PET-OMat-S v1.0.0 (with D3) and a third one relaxed 510 random, grown and altered starts, and any that split or came within 4.3 Å of its periodic image was dropped. r²SCAN+rVV10 at 450 eV on a 1×1 k-mesh shifted off Γ began to relax 17 of their low structures, and went on with 7, of which 3 had the full settings. A potential also chose some of the relaxations' steps, but every structure here ends on DFT's own forces (at most 0.06 eV/Å, or 0.08 in the other relaxed methods).", "definitions": "A cluster is heaped if an atom sits on top of others, or stands over 1.2 Å above one and clearly further from the slab, so an upright one counts. Any other is called flat, and can be tilted, puckered or even three-dimensional. Either may be a saddle. One under which a bond of the slab has parted counts apart, as reacted. Reactions, alloying and defects weren't searched for. But for their difference, the energies are of the lower of flat and heaped, and a positive binding is a gain.", "known_errors": "This method missed our own marks against measurements. In r²SCAN+rVV10, dimers' binding on metals had a median error of 47% (0.09 eV; always guessing the measured median gives 34%), too strong in 6 of 14, with the right sign in 10 of 11 changes over 0.1 eV. Lone atoms' binding, nearly all on metals, had a median error of 26% (0.53 eV; always guessing the measured median gives 15%), too strong in 21 of 26, with the right sign in 48 of 62 changes over 0.1 eV. Whether the flat cluster of six is the lower gave the observed wetting in 50 of 59 pairs, and wrongly said 'wets' in 9 and 'does not wet' in 0, while guessing that metals alone are wetted gets 50. No nitride, silica or passivated face was among these. A search of twice the effort from another seed, on 25 random pairs of this sort, ended over 0.1 eV lower for 8 of 129 structures and as much higher for 1 (by at most 1.2 eV, or 11% of that one's binding against free atoms). It found 6 forms that the first hadn't, and missed 3. With a denser mesh (and a metal one layer thicker) or a wider sheet, the binding per atom of 12 clusters of four against free atoms moved by at most 0.09 eV (2%). Heaped less flat moved by at most 0.11 eV (10% of its mean size), but for one case whose new search missed the lowest heap, by 2.0 eV.", "note": "Its flat form's atoms differ in height by 1.1 Å, so that form isn't a level layer.", "energies_eV": {"heaped less flat, for the whole cluster (positive if flat is lower)": {"r²SCAN+rVV10": -0.43, "PBEsol": -0.54, "rev-vdW-DF2": -0.46, "HSE06+D3(BJ)": -0.57}, "binding per atom, against lone adatoms": {"r²SCAN+rVV10": 2.07, "PBEsol": 3.35, "rev-vdW-DF2": 3.01, "HSE06+D3(BJ)": 1.82}, "binding of the last atom, against a lone adatom": {"r²SCAN+rVV10": 3.23, "PBEsol": 4.74, "rev-vdW-DF2": 4.35}, "energy per atom over the bulk metal": {"r²SCAN+rVV10": 3.67, "PBEsol": 3.62, "rev-vdW-DF2": 3.5}, "binding per atom, against free atoms": {"r²SCAN+rVV10": 2.31, "PBEsol": 3.5, "rev-vdW-DF2": 3.26, "HSE06+D3(BJ)": 2.2}, "binding against two clusters, of 2 and 2 atoms": {"r²SCAN+rVV10": 3.08, "PBEsol": 4.08, "rev-vdW-DF2": 3.24, "HSE06+D3(BJ)": 2.67}}, "agreement_on_the_sign": {"heaped less flat, for the whole cluster (positive if flat is lower)": "all 4 methods agree", "binding per atom, against lone adatoms": "all 4 methods agree"}, "structures_in_r²SCAN+rVV10": {"surface_cell_ang": [[12.5, 0.0], [6.25, 10.82]], "flat": {"shape": "planar", "raised_atoms": 0, "distances_between_neighbours_ang": [2.24, 2.25, 2.29, 2.3, 2.81], "each_atom's_nearest_in_the_slab_ang": ["B 3.45", "N 2.46, B 2.51", "N 2.25, B 2.56, B 2.56", "N 2.45, B 2.51"], "heights_over_the_clean_slab's_highest_atom_but_H_ang": [3.63, 2.58, 2.53, 2.59], "largest_move_of_a_slab_atom_but_H_ang": 0.37, "bader_charge_e": 0.54, "atoms'_Hirshfeld_moments_muB": [1.2, -1.2, 1.2, -1.2], "moment_of_the_cell_muB": 0.0, "highest_filled_and_lowest_empty_level_on_the_mesh_from_the_vacuum_eV": [-3.81, -3.16], "binding_within_the_cluster_lifted_off_and_frozen_eV": 7.45, "binding_of_that_frozen_cluster_to_the_slab_eV": 1.37, "distance_to_its_periodic_image_ang": 9.1, "atoms_from_its_middle_ang": ["Mo -1.01 0.59 0.80", "Mo 0.74 1.53 -0.25", "Mo 1.22 -0.71 -0.30", "Mo -0.96 -1.41 -0.24"], "nearest_slab_atoms_ang": ["N 1.46 -0.86 -2.53", "N -1.09 -0.85 -2.63", "N 0.18 1.34 -2.64", "B 0.18 -1.60 -2.47", "B 1.46 0.61 -2.48", "B 0.18 2.77 -2.81", "B -2.33 -1.57 -2.80", "B 2.71 -1.59 -2.71", "B -1.09 0.61 -2.65", "N 2.70 1.32 -2.78", "N 0.19 -3.03 -2.77", "N 1.44 3.48 -2.81", "N -2.31 -3.02 -2.81"]}, "heaped": {"shape": "three-dimensional", "raised_atoms": 1, "distances_between_neighbours_ang": [2.09, 2.11, 2.64, 2.67, 2.72, 2.72], "each_atom's_nearest_in_the_slab_ang": ["N 2.50, B 2.76, B 2.81, B 2.82", "N 2.30, B 2.51", "N 2.31, B 2.52", "B 4.31"], "heights_over_the_clean_slab's_highest_atom_but_H_ang": [2.5, 2.49, 2.5, 4.36], "largest_move_of_a_slab_atom_but_H_ang": 0.36, "bader_charge_e": 0.66, "atoms'_Hirshfeld_moments_muB": [0.9, -1.0, 0.9, -0.9], "moment_of_the_cell_muB": 0.0, "highest_filled_and_lowest_empty_level_on_the_mesh_from_the_vacuum_eV": [-3.74, -2.66], "binding_within_the_cluster_lifted_off_and_frozen_eV": 7.45, "binding_of_that_frozen_cluster_to_the_slab_eV": 1.8, "distance_to_its_periodic_image_ang": 9.8, "atoms_from_its_middle_ang": ["Mo -1.29 -0.74 -0.46", "Mo 0.34 1.43 -0.47", "Mo 1.41 -0.39 -0.46", "Mo -0.46 -0.29 1.40"], "nearest_slab_atoms_ang": ["N 0.28 1.65 -2.76", "N 1.55 -0.55 -2.76", "N -0.97 -0.54 -2.93", "B 1.56 0.92 -2.61", "B -0.98 0.91 -2.73", "B 0.28 -1.28 -2.73", "B -2.21 -1.26 -3.01", "B 0.29 3.09 -2.89", "B 2.80 -1.27 -2.89", "N -2.21 -2.70 -2.99", "N -3.46 -0.53 -2.99"]}}, "states_in_HSE06+D3(BJ)": {"flat": {"moment_of_the_cell_muB": 0.0, "highest_filled_and_lowest_empty_level_on_the_mesh_from_the_vacuum_eV": [-3.85, -2.88]}, "heaped": {"moment_of_the_cell_muB": 0.0, "highest_filled_and_lowest_empty_level_on_the_mesh_from_the_vacuum_eV": [-4.05, -2.41]}, "clean slab": {"band_edges_from_the_vacuum_on_a_3x3_mesh_through_Gamma_eV": [-6.57, -0.9]}, "D3's_part_of_heaped_less_flat_which_can_jump_with_coordination_eV": 0.08}, "lone_adatom": {"binding_against_the_free_atom_eV": {"r²SCAN+rVV10": 0.25, "PBEsol": 0.15, "rev-vdW-DF2": 0.26, "HSE06+D3(BJ)": 0.38}, "in_r²SCAN+rVV10": {"each_atom's_nearest_in_the_slab_ang": ["N 3.07, B 3.21, B 3.45, B 3.50"], "heights_over_the_clean_slab's_highest_atom_but_H_ang": [3.02], "largest_move_of_a_slab_atom_but_H_ang": 0.02, "bader_charge_e": 0.06, "atoms'_Hirshfeld_moments_muB": [5.7], "moment_of_the_cell_muB": 6.0, "highest_filled_and_lowest_empty_level_on_the_mesh_from_the_vacuum_eV": [-4.48, -1.51]}}, "free_atom's_unpaired_electrons": {"r²SCAN+rVV10": 6.0, "PBEsol": 6.0, "rev-vdW-DF2": 6.0, "HSE06+D3(BJ)": 6.0}, "bulk_metal_cohesive_energy_eV": {"r²SCAN+rVV10": 5.99, "PBEsol": 7.12, "rev-vdW-DF2": 6.76}, "clean_slab_in_r²SCAN+rVV10": {"band_edges_from_the_vacuum_on_a_3x3_mesh_through_Gamma_eV": [-6.04, -0.84]}, "other_runs": "Those of the lone adatom, the clean slab and the other references are in this pair's record of two atoms, and each smaller cluster's in its own.", "run_times": ["relaxations with a learned potential, and not DFT, 5 runs (54 atoms): 1 to 17 s each on one shared H100.", "search for a cluster's structures on the learned potential PET-MAD-S v1.6.0 (54 atoms): 371 s on 8 vCPUs (AMD EPYC).", "search for a cluster's structures on the learned potential PET-OMat-S v1.0.0 (54 atoms): 617 s on 8 vCPUs (AMD EPYC).", "r²SCAN+rVV10 points of a first look at a cluster, in the DFT code, 8 runs (54 atoms): 91 to 169 s each on 8 vCPUs (AMD EPYC, Intel Xeon).", "r²SCAN+rVV10 points of a first look at a cluster (first steps chosen on PET-OMat-S v1.0.0, corrected to them), in the DFT code, 4 runs (54 atoms): 114 to 170 s each on 8 vCPUs (AMD EPYC).", "r²SCAN+rVV10 points of a first look at a cluster (first steps chosen on PET-MAD-S v1.6.0, corrected to them), in the DFT code, 5 runs (54 atoms): 92 to 1,067 s each on 8 vCPUs (AMD EPYC, Intel Xeon).", "r²SCAN+rVV10 points that relax a cluster (first steps chosen on PET-MAD-S v1.6.0, corrected to them), in the DFT code, 3 runs (54 atoms): 72 to 244 s each on 8 vCPUs (AMD EPYC, Intel Xeon).", "r²SCAN+rVV10 points that relax a cluster (first steps chosen on PET-OMat-S v1.0.0, corrected to them), in the DFT code (54 atoms): 669 s on 8 vCPUs (Intel Xeon).", "r²SCAN+rVV10 points that relax a cluster, in the DFT code, 3 runs (54 atoms): 92 to 444 s each on 8 vCPUs (AMD EPYC, Intel Xeon).", "r²SCAN+rVV10 points that relax a cluster, with the search for lower states (first steps chosen on PET-MAD-S v1.6.0, corrected to them), in the DFT code (54 atoms): 349 s on 16 vCPUs (AMD EPYC).", "r²SCAN+rVV10 points that relax a cluster, with the search for lower states (first steps chosen on PET-OMat-S v1.0.0, corrected to them), in the DFT code (54 atoms): 383 s on 16 vCPUs (Intel Xeon).", "r²SCAN+rVV10 points that relax a cluster, with the search for lower states, in the DFT code (54 atoms): 349 s on 16 vCPUs (Intel Xeon).", "PBEsol points that relax a cluster, with the search for lower states (first steps chosen on PET-MAD-S v1.6.0, corrected to them), in the DFT code (54 atoms): 255 s on 16 vCPUs (Intel Xeon).", "rev-vdW-DF2 points that relax a cluster, with the search for lower states (first steps chosen on PET-MAD-S v1.6.0, corrected to them), in the DFT code (54 atoms): 384 s on 16 vCPUs (Intel Xeon).", "HSE06+D3(BJ) single point of a cluster on its slab, with the search for lower states, in the DFT code, 2 runs (54 atoms): 881 to 1,766 s each on 32 vCPUs (AMD EPYC 9755, Intel Xeon).", "r²SCAN+rVV10 single points of a cluster lifted off its slab, with the search for lower states, in the DFT code, 2 runs (4 atoms): 165 to 349 s each on 8 vCPUs (AMD EPYC 9755).", "PBEsol points that relax a cluster, with the search for lower states, in the DFT code (54 atoms): 166 s on 16 vCPUs (AMD EPYC).", "rev-vdW-DF2 points that relax a cluster, with the search for lower states, in the DFT code (54 atoms): 362 s on 16 vCPUs (Intel Xeon)."]}